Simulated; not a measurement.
{"property": "segregation of a dopant, solute or vacancy to a planar fault", "host": "InAs", "host_structure": "zinc-blende", "fault": "intrinsic stacking fault on (1 1 1)", "guest": "interstitial He, neutral", "series": ["Interstitials at the intrinsic stacking fault on (1 1 1) in zinc-blende InAs"], "definition": "A segregation energy is that of the cell with the guest at a site, less that with it at the reference, 12.8 Å from the fault's middle. A negative one means that the fault binds the guest. The record is for this charge alone, which needn't be the stable one.", "method": "r²SCAN in VASP 6.6.1, with plane waves and PAW, in a fixed periodic cell of 192 sites, in which the faults lie 28 Å apart and the guest 15.0 Å from its images. The learned potential PET-MAD, which knows no charge, relaxed 24 starts, in the empty spheres and bonds near the fault and far from it. r²SCAN relaxed every atom from 8 starts, among them the potential's lowest forms, shaken and without symmetry. It took the PAW files As, In and He, and our own optimiser moved the atoms. Any Bader charges are critic2's, on VASP's grid, and any moments are within the PAW spheres. The plane waves had a cutoff of 520 eV, with Gaussian smearing of 0.01 eV, and energies are taken to zero width. The k-mesh was 2×2×1, shifted off Γ. Each final structure was run with and without spin, unless it had closed shells and a gap of over 0.4 eV, and the lower state kept. HSE06 and PBEsol repeated the main sites as single points on r²SCAN's structures, at 520 and 520 eV. The structures were scaled by 0.999 for PBEsol, which brings the pure host to that functional's own volume. HSE06 began from r²SCAN's spin, at the one k-point (¼, ¼, ¼) and with a coarser grid for the orbitals, and its energies add r²SCAN's change from those to its own mesh and grid. There is no spin–orbit coupling, and no vibration or temperature. Neighbours are listed out to 3.24 Å, or to 1.22 times the nearest one's distance if that is more. The clean fault's and the perfect crystal's values are from smaller cells, with their own meshes and cutoffs.", "known_errors": "No segregation energy has been checked against a measurement. Wider or longer cells moved ten guests' energies by 0.003 eV (3%) on average, and at most by 0.019. A search with about three times the starts, and harder shakes, changed one of 32 cases drawn at random by over 0.01 eV: an interstitial H, by 0.08. None of those guests had a lone pair. Any checks and tests that are quoted were made in another program, our DFT code, on like cells. On 33 cases in semiconductors, the two programs' segregation energies differed on average by 0.005 eV (2%) in r²SCAN and 0.004 (2%) in HSE06, and at most by 0.04 of 1.5 eV.", "segregation_energy_on_the_lowest_site_found_in_the_fault's_own_layers_eV": {"r2SCAN": -0.148, "HSE06": -0.164, "PBEsol": -0.143}, "agreement": "The methods agree on the sign. They span 0.021, or 14% of their mean size.", "sites": [{"height_ang": -1.88, "segregation_energy_eV": {"r2SCAN": -0.148, "HSE06": -0.164, "PBEsol": -0.143}, "r2SCAN": {"neighbours_ang": "3 In at 2.832, 3 As at 2.911, 3 As at 3.267, 3 In at 3.404", "bader_charge_e": -0.1, "gap_on_a_mesh_that_misses_the_band_edges_eV": 1.27}}, {"height_ang": 4.87, "segregation_energy_eV": {"r2SCAN": 0.004}, "r2SCAN": {"neighbours_ang": "3 In at 2.705, 1 In at 2.718, 3 As at 3.059, 3 As at 3.069", "bader_charge_e": -0.1, "gap_on_a_mesh_that_misses_the_band_edges_eV": 1.27}}, {"height_ang": 12.83, "segregation_energy_eV": {"r2SCAN": 0.094}, "r2SCAN": {"neighbours_ang": "2 As at 2.697, 2 As at 2.702, 1 In at 3.060, 4 In at 3.069, 1 In at 3.078", "bader_charge_e": -0.1, "gap_on_a_mesh_that_misses_the_band_edges_eV": 1.27}}, {"height_ang": -12.84, "role": "the reference", "stands_at_eV": 0.0, "r2SCAN": {"neighbours_ang": "4 In at 2.708, 6 As at 3.065", "bader_charge_e": -0.1, "gap_on_a_mesh_that_misses_the_band_edges_eV": 1.27}}], "relaxation_volume_at_the_reference_from_the_cell's_pressure_r2SCAN_ang3": 3.2, "clean_fault_r2SCAN": {"energy_mJ_per_m2": 27.8, "expansion_along_the_normal_ang": 0.015, "volume_for_each_site_ang3": 28.82}, "perfect_crystal_r2SCAN": {"space_group": "F-43m (216)", "unstrained_cell_to_which_the_indices_refer": {"a_ang": 6.131, "b_ang": 6.131, "c_ang": 6.131, "alpha": 90.0, "beta": 90.0, "gamma": 90.0}, "bulk_modulus_at_fixed_shape_and_sites_GPa": 59, "unstrained_gap_on_its_own_denser_mesh_eV": 0.04}, "structures_r2SCAN": {"about": "The atoms are those nearest the guest, in Å from it, with z along the fault's normal.", "cell_ang": [[13.006, -7.509, 0.0], [0.0, 15.018, 0.0], [0.0, 0.0, 28.333]], "at_a_height_of_-1.88_ang": ["He 0.000 0.000 0.000", "In -2.205 1.274 -1.238", "In 0.000 -2.547 -1.239", "In 2.206 1.274 -1.239", "As 2.192 1.264 1.435", "As -0.002 -2.533 1.434", "As -2.196 1.265 1.435", "As -2.162 -1.249 -2.107", "As 2.162 -1.248 -2.107", "As 0.000 2.498 -2.108", "In -0.002 2.499 2.311", "In 2.163 -1.251 2.311", "In -2.166 -1.250 2.311"], "at_the_reference": ["He 0.000 0.000 0.000", "In 0.000 0.001 2.706", "In -2.210 1.277 -0.904", "In 0.001 -2.553 -0.904", "In 2.211 1.277 -0.904", "As -2.166 -1.251 -1.770", "As 0.000 2.501 -1.770", "As -2.167 1.252 1.769", "As 0.000 -2.502 1.769", "As 2.167 -1.251 -1.770", "As 2.168 1.252 1.769"]}, "run_times": ["r²SCAN relaxation of the perfect crystal, in VASP (2 atoms): 139 s on 16 vCPUs (AMD EPYC).", "r²SCAN relaxation of a fault, with single points of it and of the perfect crystal, in VASP (16 atoms): 176 s on 32 vCPUs (AMD EPYC).", "a search of a guest's sites and forms on the learned potential PET-MAD (192 atoms): 147 s on 16 vCPUs (AMD EPYC).", "r²SCAN runs of the wide cell without a guest, in VASP, 2 runs (192 atoms): 1,356 to 2,440 s each on 32 vCPUs (AMD EPYC).", "r²SCAN relaxation and single point of a guest at one site, in VASP, 8 runs (193 atoms): 5,183 to 10,006 s each on 32 vCPUs (AMD EPYC, Intel Xeon).", "HSE06 single points on r²SCAN's structures, in VASP, 2 runs (193 atoms): 5,767 to 6,223 s each on 32 vCPUs (AMD EPYC, Intel Xeon).", "PBEsol search for the perfect crystal's volume, in VASP (2 atoms): 15 s on 16 vCPUs (AMD EPYC).", "PBEsol single points on r²SCAN's structures, in VASP, 2 runs (193 atoms): 607 to 657 s each on 32 vCPUs (AMD EPYC, Intel Xeon)."]}